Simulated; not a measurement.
{"formula": "La5Ga2As", "space_group": "I4/mcm", "property": "a calculation that gave no result", "of": {"calculation": "magnetocrystalline anisotropy", "settings": {"functional": "r2SCAN", "self-consistent": false}}, "method": {"name": "magnetocrystalline anisotropy, for the crystal as relaxed in r²SCAN", "program": "dft"}, "caution": "The crystal's structure or ground state is in some doubt; see the notes after the results.", "structure": {"cell": {"a": 8.454, "c": 12.96}, "sites": [["La", "4c", 0, 0, 0], ["La", "16l", 0.1681, 0.6681, 0.1506], ["Ga", "8h", 0.3737, 0.8737, 0], ["As", "4a", 0, 0, 0.25]], "relaxed_in": "r²SCAN", "starting_structure": "a guess, made by putting other elements into a known structure and scaling its cell"}, "ground_state": {"method": "r²SCAN", "program": "dft", "energy_above_hull_meV_per_atom": 58, "magnetic_order": "ferromagnetic"}, "notes_on_the_results": {"notes": ["The anisotropy is not settled, since the spins' response to spin–orbit coupling could not be solved.", "The remaining notes are on the crystal's structure and ground state.", "DFT often gives a metal weak moments that the real one lacks, so this one's may not be real."]}, "run_times": {"this_calculation": ["r²SCAN single point with force-theorem magnetic anisotropy, stopped by an error (16 atoms, 5×5×5 k-mesh, spin-polarised): 2.3 min on 16 vCPUs (Intel Xeon)."]}}